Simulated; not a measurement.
{"material": "Fm-3m MgO(100) on Fm-3m GeTe(100)", "family": "junctions of semiconductors and insulators", "design": {"substrate": "GeTe Fm-3m", "film": "MgO", "fit": 1}, "method": "One abrupt interface between two stoichiometric slabs in vacuum, at 0 K, with the film strained to the substrate. Indices are on the axes of each space group's standard setting. Each crystal was relaxed beforehand in r²SCAN+rVV10 in VASP. The learned potential PET-MAD ranked its faces and endings, and with D3 chose the arrangement, and but for magnetic metals and some other magnets set the film's thinning and inner displacements and each slab's far face, which DFT holds as they are. r²SCAN+rVV10 in our DFT code (PAW, 480 eV, dipole correction) relaxed up to 6 Å on each side of the interface, and the same atoms of each slab alone, for up to three pairs of endings. The values are those of the pair with the highest work of separation less the cost of its two cuts, which is the potential's less what the bare slabs gain in DFT. Band edges are those of the unstrained bulk crystals in HSE06, plus any spin–orbit shift from r²SCAN in VASP, lined up by the atoms' potentials in each slab's middle, and followed to the interface along any field there.", "check_against_measurements": {"summary": "The valence offsets were compared with published measurements on 103 pairs, whatever face was measured, and the conduction offsets on 40, many of them derived from measured gaps. They were 0.91 and 0.93 eV off (root mean square). Half of the valence offsets were within 0.38 eV, but 19 missed by over 1 eV, and the worst by 3.9 eV. Sorted afterwards, those with a face that is said to be made neutral by a partly filled plane, or with a warning of a field, did no better than predicting no change, and those with a gap of over 6 eV were about 1.2 eV off. The work and the dipole are unchecked. About a fifth of the library was added after this comparison: most of its magnets, ordered alloys and semimetals, every crystal of over 24 atoms, and those with Pr, Nd or a noble gas.", "properties": {"valence offset": {"bar": "missed, with a mean error in a change of 0.92 eV, against a bar of 0.35 and 1.76 for predicting no change", "least_change_taken_as_resolved": "0.95 eV"}, "conduction offset": {"bar": "missed, with a mean error in a change of 0.70 eV, against a bar of 0.35 and 1.42 for predicting no change", "least_change_taken_as_resolved": "0.95 eV"}}}, "known_limit": "Our DFT code often warns that a k-mesh, which is shifted off Γ, lacks the crystal's symmetry. For 107 bulk crystals with that warning, the HSE06 gaps were within 0.1 eV of VASP's. Its effect on the slabs is untested.", "warnings": ["Spin–orbit coupling may close or invert GeTe's gap, which these edges don't allow for, so they may be out by a few tenths of an eV.", "Nothing tests how far the two crystals would react in time, or whether this interface could be grown. Other faces, endings or oxygen contents can give very different values."], "substrate": {"formula": "GeTe", "space_group": "Fm-3m", "lattice_lengths_A": [5.945, 5.945, 5.945], "face": "(100)", "cells_in_the_ending": 1, "outer_planes_before_relaxing": "GeTe, GeTe at 3.0 Å", "on_the_relaxed_bare_face": "each element's outermost atom lies at a depth of 0.0 Å for Te and 0.2 Å for Ge", "hse06_gap_eV": 0.28, "r2scan_rvv10_gap_without_spin_orbit_coupling_eV": 0.12, "spin_orbit_coupling_included": true, "bare_ionisation_energy_eV": 4.28, "bare_electron_affinity_eV": 3.99}, "film": {"formula": "MgO", "space_group": "Fm-3m", "lattice_lengths_A": [4.185, 4.185, 4.185], "face": "(100)", "cells_in_the_ending": 1, "outer_planes_before_relaxing": "MgO, MgO at 2.1 Å", "on_the_relaxed_bare_face": "each element's outermost atom lies at a depth of 0.0 Å for O and 0.0 Å for Mg", "note": "The lattice lengths are the unstrained crystal's, and the bare levels the strained film's.", "hse06_gap_eV": 6.69, "r2scan_rvv10_gap_without_spin_orbit_coupling_eV": 5.78, "spin_orbit_coupling_included": false, "bare_ionisation_energy_eV": 6.34, "bare_electron_affinity_eV": -0.36}, "fit": "2 cells of MgO(100) on 1 of GeTe(100), with [010] along [011], in 17.7 Å² and 52 atoms; the film is strained by +0.4% and +0.4% in the plane and +0.0% along its normal", "values": {"valence_offset_eV": -1.94, "conduction_offset_eV": 4.47, "work_of_separation_J_per_m2": 0.42, "shortest_distance_across_A": 3.21, "interface_dipole_eV": 0.12, "alignment": "straddling (type I), with the lower conduction edge in GeTe and the higher valence edge in GeTe"}, "standard_errors": {}, "definitions": {"valence_offset_eV": "The film's valence edge less the substrate's.", "conduction_offset_eV": "The film's conduction edge less the substrate's.", "work_of_separation_J_per_m2": "The energy to part the interface into two relaxed slabs, with the film still strained.", "shortest_distance_across_A": "The shortest distance between an atom of the substrate and one of the film.", "interface_dipole_eV": "How far joining raises the film's levels against the substrate's, from where a common vacuum level puts them."}, "search": ["the learned potential PET-MAD, with D3's dispersion, relaxed 32 placings, and has a work of separation of 0.64 J/m² for this one", "GeTe ends, before relaxing and in one cell of its face, in GeTe, GeTe at 3.0 Å", "MgO ends, before relaxing and in one cell of its face, in MgO, MgO at 2.1 Å"], "other_endings": [], "bonding": "shortest distance across 3.21 Å (Mg–Te, the film's atom first); contacts within 1.17 times their covalent radii and 0.7 Å of both atoms' shortest: Mg–Te 5.7 per nm² at 3.21 Å", "structure": {"cell_A": [[4.204, 0.0, 0.0], [0.0, 4.204, 0.0], [0.0, 0.0, 53.76]], "symbols": "Ge Te Ge Te Ge Te Ge Te Ge Te Ge Te Ge Te Ge Te Mg O Mg O Mg O Mg O Mg O Mg O Mg O Mg O Mg O Mg O Mg O Mg O Mg O Mg O Mg O Mg O Mg O Mg O", "substrate_atoms": 16, "positions_from_the_learned_potential_A": [[2.1, 2.27, 6.72], [0.0, 4.08, 6.54], [4.2, 0.09, 9.38], [2.1, 2.0, 9.5], [2.1, 2.1, 12.52], [0.0, 0.0, 12.52], [0.0, 0.0, 15.49], [2.1, 2.1, 15.49], [2.1, 2.1, 18.47], [0.0, 0.0, 18.47], [0.0, 0.0, 21.44], [2.1, 2.1, 21.44], [2.11, 2.08, 24.47], [0.01, 0.16, 24.52], [0.01, 4.11, 27.26], [2.11, 2.3, 27.33], [2.11, 2.43, 47.2], [2.11, 0.33, 47.22], [2.11, 0.33, 45.12], [2.11, 2.43, 45.1], [2.11, 2.43, 43.03], [2.11, 0.33, 43.01], [2.11, 0.33, 40.93], [0.01, 0.33, 40.93], [2.11, 2.43, 38.84], [2.11, 0.33, 38.84], [2.11, 0.33, 36.75], [0.01, 0.33, 36.75], [2.11, 2.43, 34.64], [2.11, 0.33, 34.68], [2.11, 0.33, 32.55], [2.11, 2.43, 32.59], [2.11, 2.43, 30.44], [2.11, 0.32, 30.5], [0.01, 0.33, 47.2], [0.01, 2.43, 47.22], [0.01, 2.43, 45.12], [0.0, 0.33, 45.1], [0.0, 0.33, 43.03], [0.0, 2.43, 43.01], [0.01, 2.43, 40.93], [2.11, 2.43, 40.93], [0.01, 0.33, 38.84], [0.01, 2.43, 38.84], [0.01, 2.43, 36.75], [2.11, 2.43, 36.75], [0.01, 0.33, 34.64], [0.01, 2.43, 34.68], [0.0, 2.43, 32.55], [0.0, 0.33, 32.6], [0.0, 0.33, 30.47], [0.0, 2.43, 30.49]], "relaxed_positions_A": [[2.1, 2.27, 6.72], [0.0, 4.08, 6.54], [4.2, 0.09, 9.38], [2.1, 2.0, 9.5], [2.1, 2.1, 12.52], [0.0, 0.0, 12.52], [0.0, 0.0, 15.49], [2.1, 2.1, 15.49], [2.1, 2.1, 18.47], [0.0, 0.0, 18.47], [0.0, 0.0, 21.44], [2.1, 2.1, 21.44], [2.1, 1.95, 24.54], [0.0, 0.01, 24.47], [-0.0, 3.91, 27.22], [2.1, 2.08, 27.34], [2.11, 2.45, 47.27], [2.11, 0.34, 47.29], [2.11, 0.35, 45.19], [2.11, 2.45, 45.17], [2.11, 2.45, 43.1], [2.11, 0.35, 43.08], [2.11, 0.35, 41.0], [0.01, 0.35, 41.0], [2.11, 2.45, 38.91], [2.11, 0.35, 38.91], [2.11, 0.35, 36.82], [0.01, 0.35, 36.82], [2.11, 2.45, 34.72], [2.11, 0.35, 34.72], [2.11, 0.35, 32.62], [2.11, 2.45, 32.63], [2.11, 2.45, 30.53], [2.11, 0.34, 30.52], [0.0, 0.34, 47.27], [0.0, 2.45, 47.29], [0.0, 2.45, 45.19], [0.0, 0.34, 45.17], [0.0, 0.35, 43.1], [0.0, 2.45, 43.08], [0.01, 2.45, 41.0], [2.11, 2.45, 41.0], [0.01, 0.35, 38.91], [0.01, 2.45, 38.91], [0.01, 2.45, 36.82], [2.11, 2.45, 36.82], [0.01, 0.35, 34.72], [0.01, 2.45, 34.72], [0.01, 2.45, 32.62], [0.01, 0.35, 32.63], [0.01, 0.35, 30.55], [0.01, 2.45, 30.51]], "largest_force_eV_per_A": 0.053}, "run_times": ["structure search with the learned potential PET-MAD and D3 (52 atoms): 111 s on 16 vCPUs (AMD EPYC).", "r²SCAN+rVV10 potentials and edges of a bulk crystal in our DFT code, 2 runs (2 atoms): 3 to 6 s each on 16 vCPUs (AMD EPYC, Intel Xeon).", "HSE06 band edges of a bulk crystal in our DFT code, 2 runs (2 atoms): 4 to 5 s each on 16 vCPUs (AMD EPYC).", "r²SCAN+rVV10 relaxation of a slab in our DFT code, 3 runs (16 to 52 atoms): 25 to 178 s each on 16 vCPUs (AMD EPYC).", "r²SCAN+rVV10 single point of a slab in our DFT code, 3 runs (16 to 52 atoms): 16 to 60 s each on 16 vCPUs (AMD EPYC, Intel Xeon)."]}